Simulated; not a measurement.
{"series": "Adsorption of TiCl4 on anatase TiO₂(001)", "what_changes": "how the surface is ended", "about": "These values are gathered from the members' own records, and the series may have further members that aren't given here. A pair of members is compared in the methods that have both. The methods disagree on it if two put it in opposite orders, each by more than any stated margin, and it's otherwise too close to tell if one is within that margin. Signs are counted likewise. A percentage is null where the mean size is within the margin. Agreement between methods doesn't show that they're right.", "quantities": [{"quantity": "adsorption energy, in eV", "methods_and_checks": ["Plane-wave PAW DFT, with one adsorbate in a periodic slab's cell. A learned potential proposed the poses, r²SCAN+rVV10 relaxed the best, and the other functionals took its lowest structure, which they relaxed again on metals and left as it was elsewhere, so another form may be lower in them. Each value is for the lowest structure found in which the adsorbate stays whole, counted from the clean slab and the free adsorbate, and is negative for binding. A member that reacted in every start, or in effect in its lowest structure, is missing. Reactions weren't searched for and no barrier was calculated, so a member with no remark on a lower product may be only metastable too. Members can also differ in their cell, as each one's coverage shows, and unlike surfaces in their slab's thickness and in how fully they're ended."], "members": [{"member": "bare anatase TiO₂(001)", "note": "0.8 per nm²; Ti bonded to the surface's O at 1.82 Å, with 1 Ti–Cl bond much stretched, with 1 Ti–O bond of the slab opened; counted from a metastable form of the clean slab; the search also met a lower product of a reaction, at -3.98 eV in r²SCAN+rVV10; its class is unchecked against measurements; its own record has a doubt", "r²SCAN+rVV10": -3.55, "rev-vdW-DF2": -2.94, "RPBE-D3": -2.51, "HSE06-D3": -3.92, "ωB97M-V": -3.47}, {"member": "fluorinated anatase TiO₂(001), with 4.7 terminal F per nm²", "note": "0.8 per nm²; Ti bonded to the surface's O at 1.87 Å; its class is unchecked against measurements", "r²SCAN+rVV10": -1.37, "rev-vdW-DF2": -0.98, "RPBE-D3": -0.71, "HSE06-D3": -1.5, "ωB97M-V": -1.38}, {"member": "hydroxylated anatase TiO₂(001), with 4.7 terminal OH per nm²", "note": "0.8 per nm²; Ti bonded to the surface's O at 1.75 Å, hydrogen-bonded, with 1 O–H bond of the slab opened; its class is unchecked against measurements", "r²SCAN+rVV10": -1.51, "rev-vdW-DF2": -1.13, "RPBE-D3": -0.98, "HSE06-D3": -1.72, "ωB97M-V": -1.66}], "agreement": {"margin": 0.05, "all methods": {"on_each_member's_sign": {"agree": 3, "disagree": 0}, "on_each_pair's_order": {"agree": 3, "disagree": 0}}, "rev-vdW-DF2 against r²SCAN+rVV10": {"on_each_member's_sign": {"agree": 3, "disagree": 0}, "on_each_pair's_order": {"agree": 3, "disagree": 0}, "mean_difference": 0.46, "mean_absolute_difference_as_percent_of_the_mean_size": 21.5, "mean_absolute_difference_in_changes_between_members_as_percent_of_their_mean_size": 10.6}, "RPBE-D3 against r²SCAN+rVV10": {"on_each_member's_sign": {"agree": 3, "disagree": 0}, "on_each_pair's_order": {"agree": 3, "disagree": 0}, "mean_difference": 0.743, "mean_absolute_difference_as_percent_of_the_mean_size": 34.7, "mean_absolute_difference_in_changes_between_members_as_percent_of_their_mean_size": 23.4}, "HSE06-D3 against r²SCAN+rVV10": {"on_each_member's_sign": {"agree": 3, "disagree": 0}, "on_each_pair's_order": {"agree": 3, "disagree": 0}, "mean_difference": -0.237, "mean_absolute_difference_as_percent_of_the_mean_size": 11.0, "mean_absolute_difference_in_changes_between_members_as_percent_of_their_mean_size": 11.0}, "ωB97M-V against r²SCAN+rVV10": {"on_each_member's_sign": {"agree": 3, "disagree": 0}, "on_each_pair's_order": {"agree": 3, "disagree": 0}, "mean_difference": -0.0267, "mean_absolute_difference_as_percent_of_the_mean_size": 3.7, "mean_absolute_difference_in_changes_between_members_as_percent_of_their_mean_size": 10.6}}}]}